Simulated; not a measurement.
{"property": "local vibrational modes of a defect", "host": "wurtzite AlN", "formula": "AlN", "defect": "C on a site of N paired with C on a site of N", "symbol": "C_N–C_N", "charge": "+4", "space_group_of_the_host": "P6_3mc", "series": ["Local modes of C on a site of N paired with another defect, in wurtzite AlN", "Local modes of C_N–C_N in wurtzite AlN, by charge", "Local modes of C_N–C_N(+4) across hosts"], "method": "Every value is calculated by DFT, and not measured, in the plane-wave PAW program VASP 6.6.1, and is in the meta-GGA r²SCAN unless it's under another method's name. The cell has 72 sites, on the lattice of r²SCAN in our DFT code, with one mean-value k-point, a cutoff of 500 eV and the PAW files Al, C_GW_new and N_GW_new. Its charge has a uniform background, and its forces no correction for that. Each run began with a rough one in PBEsol, from neutral atoms, whose mismatch in charge can set off a BRMIX warning there. The form and spin that it starts from were the lowest at this charge in HSE06, in a search of many sites, shapes and spins in our DFT code, on an earlier build, in which this charge is stable for some Fermi levels. That leaves out states whose carrier spreads into the host's bands. Such a search misses a lower form in about 4% of cases. r²SCAN relaxed that start, and moved each light atom (C#2 and C#1) by ±0.02 Å along three axes. The other force constants began as the perfect supercell's in r²SCAN, with guessed springs for new bonds. Those that a local mode needs were then calculated, by further moves along it, until at least 95% of it lay along calculated moves. That analysis is by our own code. To compare methods, the screened hybrid HSE06 and the GGAs PBEsol and RPBE were each set to relax the defect in that cell, and to move it there along the highest of those modes, up to three (only the highest of a degenerate set), allowing for a small change in their shape. All keep that one lattice. Each method's own would change its values. There is no dispersion term, spin–orbit coupling, temperature or zero-point expansion of the lattice.", "lab_check": "For modes of heavier atoms, r²SCAN passed a check against 45 measured lines in semiconductors, with none in an oxide. It found no mode for one. Its harmonic values of the rest were 2.0% off on average and 9% at worst, and its changes between defects in one host were 8% off, with the right sign in 269 of the 270 that were over 3%. HSE06 was about 2% off, and PBEsol and RPBE 3 to 4% too low. Over both H and heavier atoms, 45 isotope shifts were 4.6% off. Most of the measured lines were read in abstracts, reviews and tables, and no mode in a gap of the host's bands was among them.", "known_error": "In 95 defects in oxides, nitrides and other crystals with wide gaps, a cell of about twice this size changed local modes by 0.5% on average and 2.6% at most, but for one that relaxed otherwise. A 2×2×2 k-mesh changed those of about 120 defects by 0.2% on average and 3% at most. Harder PAW files at 950 eV changed 115 defects' modes by 0.5% on average and 7% at most. Moving every atom changed three defects' by at most 0.2%. A mode near a band's edge can count as local in one cell and not in another, and one can be missed if it's weakly localised, above all in a gap, or if it lies mostly on a displaced neighbour. Under 1,000 cm⁻¹ HSE06's values, which come from its forces, are now and then rough. ", "definitions": "A local mode here lies outside the perfect crystal's phonon bands (over 1% above their top, or in a gap and 2.5% clear of them), and has at least 30% of its kinetic energy on the light atoms and their neighbours. The defect's other atoms may have modes of their own, which are given apart, and only where they were calculated and lie over 2% above the bands. The point group is that of the atoms within about 3 Å of the defect, to 0.05 Å. Modes that it makes degenerate are given as one, at their mean, since the cell's shape and its k-points can split them, and can lower the point group too. Wavenumbers are harmonic unless they're called anharmonic, and are for each element's commonest isotope. Whether a mode shows in infrared absorption or Raman scattering isn't calculated. A light atom's force constants and own wavenumbers are with every other atom held, along its three principal axes, and aren't lines of a spectrum. Its quartiles are those of the wavenumbers among which its kinetic energy along that axis is shared once all atoms move. Inside the host's bands these are rough, since they rest mostly on the perfect crystal's force constants, and are no sharp lines. A small v is a vacancy.", "structure_in_r²SCAN": {"shape": "One C lies between the sites, with 1 C at 1.26 Å and 2 Al at 1.99 to 2.21 Å. One C lies on a 4-fold site of N, with 1 C at 1.26 Å and 4 Al at 2.10 to 2.71 Å. A 4-fold site of N is empty, 1.73 Å from the C and 2.99 Å from the C. Those two atoms are 1.26 Å apart. Of the host's other atoms, these have drawn together: Al–Al from 3.07 to 2.55 Å, Al–N from 3.08 to 2.22 Å, Al–Al from 3.07 to 2.55 Å and N–Al from 3.08 to 2.04 Å.", "point_group": "Cs", "atoms_Å": {"C#1": "0.000 0.000 0.000", "C#2": "0.018 -0.750 1.008", "Al#3": "0.008 -1.050 -1.688", "Al#4": "1.708 -1.783 1.702", "Al#5": "-1.667 -1.792 1.702", "Al#6": "0.008 1.246 1.831", "Al#7": "0.005 1.018 -3.996"}, "largest_force_left_eV/Å": 0.009}, "electrons_in_r²SCAN": {"net_spin_μB": 0, "least_gap_within_one_spin_at_the_k_point_eV": 2.74, "energies_of_other_net_spins_above_it_unrelaxed_eV": {"2 μB": 2.88}}, "top_of_the_host's_phonon_bands_in_r²SCAN": "898 cm⁻¹, from the force constants of a perfect cell of 160 sites. Those lack the long-range field of the longest longitudinal optical waves, which may lie higher, or in a gap. Without that field a gap among the optical bands can also close, and a mode in it then isn't listed.", "local_modes": [{"r²SCAN_wavenumber_cm⁻¹": 1831, "degeneracy": 1, "lies": "104% above the host's phonon bands", "motion": "It mainly stretches C#1–C#2.", "shares_of_its_kinetic_energy": {"C#2": 0.51, "C#1": 0.49}, "moves_for_a_longest_of_1": {"C#1": "-0.01 0.54 -0.82", "C#2": "0.01 -0.60 0.80"}, "changes_of_bonds_with_those_moves": {"C#1–C#2": 1.98, "C#2–Al#4": -0.57, "C#2–Al#5": -0.55, "C#2–Al#6": 0.26, "C#1–Al#3": -0.42, "C#1–Al#6": 0.38}, "direction_of_C#2's_move": "37° from the c axis", "isotopes_in_r²SCAN": [{"change": "¹³C in place of ¹²C at C#2 and C#1", "wavenumber_cm⁻¹": 1759, "shift_cm⁻¹": -72.0}], "by_method_cm⁻¹": {"r²SCAN": 1831, "HSE06": 1906, "PBEsol": 1743, "RPBE": 1727}, "methods'_range_as_%_of_their_mean": 9.9}], "light_atoms_in_r²SCAN": [{"atom": "C#2", "neighbours_Å": {"C#1": 1.257, "Al#4": 2.099, "Al#5": 2.099, "Al#6": 2.159}, "principal_axes": [{"axis": "-0.01 0.61 -0.80", "force_constant_eV/Å²": 77.0, "own_wavenumber_cm⁻¹": 1321, "quartiles_cm⁻¹": [150, 1830, 1830]}, {"axis": "1.00 0.03 0.01", "force_constant_eV/Å²": 8.62, "own_wavenumber_cm⁻¹": 442, "quartiles_cm⁻¹": [390, 460, 480]}, {"axis": "-0.03 0.80 0.61", "force_constant_eV/Å²": 7.78, "own_wavenumber_cm⁻¹": 420, "quartiles_cm⁻¹": [360, 420, 470]}]}, {"atom": "C#1", "neighbours_Å": {"C#2": 1.257, "Al#3": 1.987, "Al#6": 2.215}, "principal_axes": [{"axis": "0.01 -0.52 0.86", "force_constant_eV/Å²": 75.0, "own_wavenumber_cm⁻¹": 1304, "quartiles_cm⁻¹": [150, 670, 1830]}, {"axis": "0.00 0.86 0.52", "force_constant_eV/Å²": 12.3, "own_wavenumber_cm⁻¹": 528, "quartiles_cm⁻¹": [290, 570, 650]}, {"axis": "1.00 0.01 -0.01", "force_constant_eV/Å²": 2.75, "own_wavenumber_cm⁻¹": 249, "quartiles_cm⁻¹": [190, 240, 270]}]}], "bonds_by_method_Å": {"C#1–C#2": {"r²SCAN": 1.257, "HSE06": 1.249, "PBEsol": 1.273, "RPBE": 1.277}}, "host_crystal": {"primitive_cell_Å": ["3.1071 0.0000 0.0000", "-1.5536 2.6908 0.0000", "0.0000 0.0000 4.9789"], "supercell_matrices": {"72 sites": [[-3, -1, -1], [3, 1, -1], [0, -3, 1]]}}, "run_times": ["r²SCAN relaxation, force constants and local modes, in VASP, in the small cell (72 atoms): 1,602 s on 16 vCPUs (AMD EPYC).", "HSE06 relaxation and displacements, in VASP, in the small cell (72 atoms): 601 s on 16 vCPUs (AMD EPYC).", "PBEsol relaxation and displacements, in VASP, in the small cell (72 atoms): 197 s on 16 vCPUs (AMD EPYC).", "RPBE relaxation and displacements, in VASP, in the small cell (72 atoms): 295 s on 16 vCPUs (AMD EPYC).", "r²SCAN single point at another spin, in VASP, in the small cell (72 atoms): 104 s on 16 vCPUs (AMD EPYC)."]}